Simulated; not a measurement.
{"material": "amorphous Al₅₈Si₄₂ oxide", "family": "silicate, aluminate and oxynitride glasses", "design": {"Al": 58, "Mg": 0, "Sr": 0, "La": 0, "Y": 0, "Sc": 0, "Ta": 0, "Ti": 0, "nitrogen": 0}, "nominal_atomic_percent": {"Al": 21.4, "Si": 15.5, "O": 63.1}, "method": "One small cell of this glass, which a learned potential quenched from the melt. r²SCAN in the DFT code relaxed the atoms without spin, in a cell whose volume the potential had set, and HSE06 was run on the result. A gap lies between a cell's highest filled and lowest empty levels at Γ, so tail and defect states count. The formation energy is from the elements' crystals and O₂ and N₂ molecules, with no correction. The quench is many orders of magnitude faster than any real melt's, and the glass has no hydrogen or pores, so a deposited film may be denser or lighter. This composition may crystallise or unmix when it is really melted.", "check_against_measurements": "None of these values has been checked against measurements.", "atoms_in_the_cell": {"Al": 18, "O": 53, "Si": 13}, "shows_crystalline_order": false, "formation_energy_ev_per_atom": -2.997, "r2scan_gap_ev": 4.416, "hse06_gap_ev": 5.541, "relaxation": {"converged": true, "steps": 4, "energy_change_ev": -0.074, "largest_force_left_ev_per_angstrom": 0.05}, "structure_from_the_learned_potential": {"cubic_cell_side_angstrom": 10.306, "positions_angstrom": {"Al": [[4.941, 3.974, 5.655], [8.95, 7.225, 6.064], [6.098, 9.025, 9.746], [6.918, 1.7, 4.893], [0.852, 2.691, 4.107], [9.532, 2.246, 6.414], [5.959, 6.472, 5.504], [6.245, 4.562, 2.637], [7.745, 4.274, 6.642], [0.417, 9.217, 1.497], [2.496, 7.826, 2.693], [3.309, 6.481, 7.212], [7.296, 0.389, 7.875], [0.85, 0.374, 9.464], [10.3, 6.242, 0.842], [6.179, 3.413, 8.844], [5.242, 9.588, 6.517], [3.947, 1.202, 4.504]], "O": [[4.61, 5.715, 6.351], [7.625, 6.006, 6.186], [1.042, 7.515, 1.566], [1.95, 5.486, 6.359], [9.002, 3.55, 7.773], [0.77, 3.031, 6.056], [6.219, 7.317, 9.619], [2.011, 9.569, 2.583], [0.991, 9.422, 6.103], [1.945, 3.691, 8.294], [10.109, 6.321, 5.214], [2.333, 1.624, 3.601], [4.869, 2.881, 9.766], [5.629, 9.833, 8.253], [2.138, 6.966, 4.131], [3.356, 3.249, 6.014], [9.013, 0.503, 6.955], [8.108, 2.903, 5.543], [5.286, 2.383, 4.709], [8.92, 3.219, 0.368], [6.497, 0.587, 6.257], [10.172, 2.67, 2.68], [3.203, 5.905, 8.828], [3.411, 1.598, 1.248], [2.757, 4.04, 0.462], [1.093, 0.589, 0.926], [6.726, 5.84, 1.504], [10.093, 1.612, 8.972], [4.199, 7.915, 2.448], [7.643, 3.517, 2.701], [3.144, 8.202, 7.089], [2.053, 0.048, 8.281], [9.583, 5.183, 1.95], [5.822, 8.152, 5.775], [5.632, 9.597, 0.982], [8.727, 6.991, 10.206], [5.84, 5.065, 4.349], [10.18, 1.162, 4.923], [3.615, 0.13, 6.014], [9.258, 9.264, 2.398], [7.08, 4.843, 9.338], [1.4, 4.392, 4.083], [6.743, 8.61, 3.155], [7.843, 9.459, 9.205], [6.112, 3.717, 7.08], [4.86, 3.7, 2.029], [7.405, 1.967, 8.845], [0.801, 5.527, 9.824], [7.697, 0.652, 3.776], [8.895, 8.902, 5.013], [4.642, 0.019, 3.417], [10.292, 9.098, 9.916], [9.259, 7.875, 7.657]], "Si": [[2.194, 4.833, 9.468], [7.074, 6.155, 10.293], [9.026, 8.313, 9.176], [2.29, 0.836, 2.096], [8.92, 2.652, 9.2], [9.883, 10.094, 5.71], [4.033, 3.079, 0.82], [8.092, 9.455, 3.469], [5.283, 9.126, 2.503], [2.41, 9.617, 6.91], [1.253, 5.813, 4.784], [2.041, 3.822, 6.706], [9.087, 3.638, 1.983]]}}, "structure_relaxed_by_dft": {"cubic_cell_side_angstrom": 10.306, "positions_angstrom": {"Al": [[4.928, 3.985, 5.637], [8.947, 7.219, 6.07], [6.083, 9.012, 9.746], [6.932, 1.715, 4.884], [0.861, 2.696, 4.088], [9.537, 2.242, 6.426], [5.93, 6.484, 5.512], [6.244, 4.575, 2.625], [7.739, 4.289, 6.654], [0.433, 9.209, 1.491], [2.504, 7.819, 2.713], [3.299, 6.463, 7.25], [7.292, 0.402, 7.892], [0.84, 0.393, 9.453], [0.001, 6.228, 0.845], [6.152, 3.423, 8.826], [5.264, 9.609, 6.515], [3.951, 1.213, 4.495]], "O": [[4.591, 5.716, 6.355], [7.606, 6.021, 6.186], [1.059, 7.51, 1.56], [1.953, 5.464, 6.374], [9.023, 3.573, 7.768], [0.777, 3.018, 6.051], [6.22, 7.308, 9.578], [2.015, 9.571, 2.588], [0.991, 9.399, 6.071], [1.948, 3.661, 8.306], [10.106, 6.3, 5.235], [2.34, 1.629, 3.59], [4.847, 2.896, 9.751], [5.632, 9.847, 8.256], [2.138, 6.967, 4.156], [3.354, 3.231, 6.007], [9.015, 0.498, 6.95], [8.122, 2.914, 5.551], [5.293, 2.393, 4.706], [8.93, 3.24, 0.376], [6.513, 0.602, 6.261], [10.161, 2.658, 2.679], [3.222, 5.861, 8.857], [3.431, 1.577, 1.244], [2.728, 4.014, 0.489], [1.099, 0.588, 0.92], [6.72, 5.837, 1.476], [10.081, 1.633, 8.959], [4.212, 7.905, 2.485], [7.643, 3.533, 2.708], [3.121, 8.186, 7.127], [2.034, 0.076, 8.253], [9.6, 5.181, 1.971], [5.82, 8.166, 5.78], [5.601, 9.583, 0.979], [8.732, 6.995, 10.212], [5.833, 5.079, 4.345], [10.188, 1.16, 4.932], [3.618, 0.103, 6.005], [9.274, 9.276, 2.397], [7.086, 4.839, 9.312], [1.387, 4.4, 4.062], [6.761, 8.612, 3.135], [7.841, 9.462, 9.22], [6.106, 3.721, 7.064], [4.862, 3.705, 2.018], [7.405, 1.991, 8.842], [0.788, 5.502, 9.821], [7.708, 0.663, 3.772], [8.888, 8.902, 5.012], [4.673, 0.027, 3.426], [10.301, 9.102, 9.897], [9.248, 7.87, 7.663]], "Si": [[2.187, 4.802, 9.486], [7.074, 6.153, 10.272], [9.022, 8.316, 9.185], [2.301, 0.825, 2.088], [8.914, 2.69, 9.205], [9.88, 10.091, 5.707], [4.029, 3.076, 0.822], [8.094, 9.47, 3.456], [5.286, 9.121, 2.502], [2.401, 9.602, 6.899], [1.26, 5.803, 4.801], [2.039, 3.804, 6.717], [9.085, 3.647, 1.998]]}}, "run_times": ["a learned potential's quench at 7 K/ps in LAMMPS, 4 melts to a run, 4 runs (401 atoms): 2,951 to 3,167 s each on 4 vCPUs (Intel Xeon).", "a learned potential's quench of 6 small cells in LAMMPS (84 atoms): 207 s on 4 vCPUs (AMD EPYC).", "r²SCAN relaxation, 6 runs (84 atoms): 24 to 88 s each on 16 vCPUs (Intel Xeon).", "r²SCAN single point, 6 runs (84 atoms): 7 to 12 s each on 16 vCPUs (Intel Xeon).", "HSE06 single point, 6 runs (84 atoms): 19 to 33 s each on 16 vCPUs (Intel Xeon)."]}